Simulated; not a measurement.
{"material": "R-3m Ca₂PI(0001) on F-43m InAs(111)A", "family": "junctions of semiconductors and insulators", "design": {"substrate": "InAs", "film": "Ca2PI", "fit": 1}, "method": "One abrupt interface between two stoichiometric slabs in vacuum, at 0 K, with the film strained to the substrate. Indices are on the axes of each space group's standard setting. Each crystal was relaxed beforehand in r²SCAN+rVV10 in VASP. The learned potential PET-MAD ranked its faces and endings, and with D3 chose the arrangement, and but for magnetic metals and some other magnets set the film's thinning and inner displacements and each slab's far face, which DFT holds as they are. r²SCAN+rVV10 in our DFT code (PAW, 480 eV, dipole correction) relaxed up to 6 Å on each side of the interface, and the same atoms of each slab alone, for up to three pairs of endings. The values are those of the pair with the highest work of separation less the cost of its two cuts, which is the potential's less what the bare slabs gain in DFT. Band edges are those of the unstrained bulk crystals in HSE06, plus any spin–orbit shift from r²SCAN in VASP, lined up by the atoms' potentials in each slab's middle, and followed to the interface along any field there.", "check_against_measurements": {"summary": "The valence offsets were compared with published measurements on 103 pairs, whatever face was measured, and the conduction offsets on 40, many of them derived from measured gaps. They were 0.91 and 0.93 eV off (root mean square). Half of the valence offsets were within 0.38 eV, but 19 missed by over 1 eV, and the worst by 3.9 eV. Sorted afterwards, those with a face that is said to be made neutral by a partly filled plane, or with a warning of a field, did no better than predicting no change, and those with a gap of over 6 eV were about 1.2 eV off. The work and the dipole are unchecked. About a fifth of the library was added after this comparison: most of its magnets, ordered alloys and semimetals, every crystal of over 24 atoms, and those with Pr, Nd or a noble gas.", "properties": {"valence offset": {"bar": "missed, with a mean error in a change of 0.92 eV, against a bar of 0.35 and 1.76 for predicting no change", "least_change_taken_as_resolved": "0.95 eV"}, "conduction offset": {"bar": "missed, with a mean error in a change of 0.70 eV, against a bar of 0.35 and 1.42 for predicting no change", "least_change_taken_as_resolved": "0.95 eV"}}}, "known_limit": "Our DFT code often warns that a k-mesh, which is shifted off Γ, lacks the crystal's symmetry. For 107 bulk crystals with that warning, the HSE06 gaps were within 0.1 eV of VASP's. Its effect on the slabs is untested.", "warnings": ["Nothing tests how far the two crystals would react in time, or whether this interface could be grown. Other faces, endings or oxygen contents can give very different values."], "caution": "Some of these results are doubtful; see the notes after them.", "substrate": {"formula": "InAs", "space_group": "F-43m", "lattice_lengths_A": [6.088, 6.088, 6.088], "face": "(111)A", "cells_in_the_ending": 4, "outer_planes_before_relaxing": "As, In₄ at 2.6 Å", "on_the_relaxed_bare_face": "each element's outermost atom lies at a depth of 0.0 Å for As and 1.7 Å for In", "hse06_gap_eV": 0.29, "r2scan_rvv10_gap_without_spin_orbit_coupling_eV": 0.12, "spin_orbit_coupling_included": true, "bare_ionisation_energy_eV": 5.23, "bare_electron_affinity_eV": 4.94}, "film": {"formula": "Ca2PI", "space_group": "R-3m", "lattice_lengths_A": [4.289, 4.289, 22.14], "face": "(0001)", "cells_in_the_ending": 2, "outer_planes_before_relaxing": "I, Ca₂ at 2.3 Å", "on_the_relaxed_bare_face": "each element's outermost atom lies at a depth of 0.0 Å for I, 2.1 Å for Ca and 3.4 Å for P", "note": "The lattice lengths are the unstrained crystal's, and the bare levels the strained film's.", "hse06_gap_eV": 2.32, "r2scan_rvv10_gap_without_spin_orbit_coupling_eV": 1.91, "spin_orbit_coupling_included": true, "bare_ionisation_energy_eV": 5.38, "bare_electron_affinity_eV": 3.05}, "fit": "4 cells of Ca₂PI(0001) on 4 of InAs(111)A, with [2-1-10] along [10-1], in 64.2 Å² and 104 atoms; the film is strained by +0.4% and +0.4% in the plane and −0.3% along its normal", "values": {"valence_offset_eV": 0.67, "conduction_offset_eV": 2.7, "work_of_separation_J_per_m2": 0.42, "shortest_distance_across_A": 2.85, "interface_dipole_eV": 0.82, "alignment": "a broken gap (type III), with the lower conduction edge in InAs and the higher valence edge in Ca₂PI"}, "standard_errors": {"valence_offset_eV": 0.2, "conduction_offset_eV": 0.2, "interface_dipole_eV": 0.2}, "definitions": {"valence_offset_eV": "The film's valence edge less the substrate's.", "conduction_offset_eV": "The film's conduction edge less the substrate's.", "work_of_separation_J_per_m2": "The energy to part the interface into two relaxed slabs, with the film still strained.", "shortest_distance_across_A": "The shortest distance between an atom of the substrate and one of the film.", "interface_dipole_eV": "How far joining raises the film's levels against the substrate's, from where a common vacuum level puts them.", "standard_errors": "Rough allowances for tied endings, a field in a slab, charge in r²SCAN's bands or a semimetal's gap on the k-mesh. They aren't statistical, and leave out the method's own error."}, "search": ["the learned potential PET-MAD, with D3's dispersion, relaxed 32 placings of 2 pairs of endings, and has a work of separation of 0.54 J/m² for this one", "InAs(111)A is made neutral by a partly filled outer plane, and ends, before relaxing and in 4 cells of its face, in As, In₄ at 2.6 Å", "Ca₂PI(0001) is made neutral by a partly filled outer plane, and ends, before relaxing and in 2 cells of its face, in I, Ca₂ at 2.3 Å"], "other_endings": ["in the same DFT with InAs ending in In₃, As₄ at 0.9 Å, which ranks 0.06 J/m² behind: valence offset −1.47 eV, conduction offset +0.56 eV, dipole −0.59 eV and work of separation 0.21 J/m², with a bare ionisation energy of 4.50 eV for InAs and I–In nearest across (its joined cell's furthest atom, of In, moved 0.78 Å)"], "bonding": "shortest distance across 2.85 Å (I–In, the film's atom first); contacts within 1.17 times their covalent radii and 0.7 Å of both atoms' shortest: I–In 3.1 per nm² at 2.85 Å, Ca–As 4.7 per nm² at 2.94–2.96 Å", "structure": {"cell_A": [[8.609, 0.0, 0.0], [-4.305, 7.456, 0.0], [0.0, 0.0, 60.48]], "symbols": "As As As In In In In As As As As In In In In As As As As In In In In As As As As In In In In As As As As In In In In As As As As In In In In As As As As In In In In As I Ca Ca P P Ca Ca I I Ca Ca P P Ca Ca I I Ca Ca P P Ca Ca I I Ca Ca P P Ca Ca I I Ca Ca P P Ca Ca I I Ca Ca P P Ca Ca I", "substrate_atoms": 56, "positions_from_the_learned_potential_A": [[2.1, 6.25, 6.91], [4.31, 2.42, 6.91], [-2.09, 6.24, 6.91], [4.31, 6.98, 8.07], [6.05, 3.96, 8.07], [0.0, 7.45, 8.07], [2.57, 3.97, 8.08], [0.0, 0.02, 10.67], [-2.14, 3.71, 10.67], [0.0, 7.45, 10.7], [2.14, 3.71, 10.67], [2.17, 1.23, 11.55], [-0.0, 4.98, 11.55], [6.44, 1.23, 11.55], [4.3, 4.97, 11.56], [2.15, 1.24, 14.19], [-0.0, 4.97, 14.19], [6.46, 1.24, 14.19], [4.3, 4.97, 14.19], [4.3, 2.49, 15.07], [2.15, 6.21, 15.07], [0.0, 2.49, 15.07], [-2.15, 6.21, 15.07], [4.3, 2.49, 17.7], [2.15, 6.21, 17.7], [0.0, 2.49, 17.7], [-2.15, 6.21, 17.7], [-2.15, 3.73, 18.58], [4.3, 7.46, 18.58], [2.15, 3.73, 18.58], [-0.0, 7.46, 18.58], [-2.15, 3.73, 21.22], [4.3, 7.46, 21.22], [2.15, 3.73, 21.22], [-0.0, 7.46, 21.22], [0.0, 4.97, 22.1], [2.15, 1.24, 22.1], [4.3, 4.97, 22.1], [6.46, 1.24, 22.1], [0.0, 4.97, 24.73], [2.15, 1.24, 24.73], [4.3, 4.97, 24.73], [6.46, 1.24, 24.73], [2.15, 6.2, 25.58], [4.29, 2.49, 25.57], [-2.15, 6.21, 25.57], [0.01, 2.49, 25.58], [2.14, 6.06, 28.27], [4.21, 2.54, 28.23], [-2.12, 6.19, 28.26], [0.13, 2.57, 28.27], [8.57, 0.02, 28.59], [6.45, 3.64, 28.91], [4.38, 0.05, 28.91], [2.22, 3.69, 29.63], [2.09, 3.74, 32.08], [-2.1, 3.67, 53.57], [-0.17, 2.56, 51.35], [4.38, 2.42, 51.53], [-0.06, 4.98, 49.92], [2.08, 1.26, 50.15], [2.14, 3.71, 48.68], [6.34, 3.77, 48.6], [-2.22, 6.22, 46.37], [-0.06, 2.5, 46.37], [-0.06, 4.98, 44.1], [2.09, 1.25, 44.1], [6.39, 3.74, 42.69], [2.09, 3.74, 42.69], [-0.06, 2.5, 41.29], [-2.22, 6.22, 41.29], [2.09, 1.25, 39.01], [-0.06, 4.98, 39.01], [6.41, 3.8, 36.68], [2.07, 3.76, 36.73], [-2.22, 6.24, 35.19], [-0.07, 2.5, 35.35], [6.36, 1.29, 33.97], [2.14, 1.38, 33.84], [6.4, 3.72, 31.8], [0.05, 7.4, 53.57], [1.98, 6.29, 51.35], [-2.08, 6.15, 51.53], [6.4, 1.25, 49.92], [4.23, 4.99, 50.15], [4.29, 7.44, 48.68], [4.19, 0.04, 48.6], [4.24, 2.5, 46.37], [2.09, 6.22, 46.37], [6.39, 1.25, 44.1], [4.24, 4.98, 44.1], [4.24, 0.01, 42.69], [8.55, 0.01, 42.69], [2.09, 6.22, 41.29], [4.24, 2.5, 41.29], [4.24, 4.98, 39.01], [6.39, 1.25, 39.01], [-0.1, 7.43, 36.68], [4.28, 7.45, 36.65], [4.25, 2.5, 35.42], [2.09, 6.24, 35.35], [0.02, 4.94, 33.78], [4.16, 4.89, 33.84], [4.28, 0.03, 31.8]], "relaxed_positions_A": [[2.1, 6.25, 6.91], [4.31, 2.42, 6.91], [-2.09, 6.24, 6.91], [4.31, 6.98, 8.07], [6.05, 3.96, 8.07], [0.0, 7.45, 8.07], [2.57, 3.97, 8.08], [0.0, 0.02, 10.67], [-2.14, 3.71, 10.67], [0.0, 7.45, 10.7], [2.14, 3.71, 10.67], [2.17, 1.23, 11.55], [-0.0, 4.98, 11.55], [6.44, 1.23, 11.55], [4.3, 4.97, 11.56], [2.15, 1.24, 14.19], [0.0, 4.97, 14.19], [6.46, 1.24, 14.19], [4.3, 4.97, 14.19], [4.3, 2.49, 15.07], [2.15, 6.21, 15.07], [0.0, 2.49, 15.07], [-2.15, 6.21, 15.07], [4.3, 2.49, 17.7], [2.15, 6.21, 17.7], [0.0, 2.49, 17.7], [-2.15, 6.21, 17.7], [-2.15, 3.73, 18.58], [4.3, 7.46, 18.58], [2.15, 3.73, 18.58], [0.0, 7.46, 18.58], [-2.15, 3.73, 21.22], [4.3, 7.46, 21.22], [2.15, 3.73, 21.22], [0.0, 7.46, 21.22], [0.0, 4.97, 22.1], [2.15, 1.24, 22.1], [4.3, 4.97, 22.1], [6.46, 1.24, 22.1], [0.0, 4.97, 24.73], [2.15, 1.24, 24.73], [4.3, 4.97, 24.73], [6.46, 1.24, 24.73], [2.15, 6.21, 25.61], [4.3, 2.49, 25.6], [-2.15, 6.21, 25.6], [0.01, 2.49, 25.61], [2.15, 6.04, 28.28], [4.18, 2.56, 28.23], [-2.11, 6.19, 28.27], [0.15, 2.58, 28.28], [8.56, 0.03, 28.58], [6.45, 3.62, 28.93], [4.4, 0.06, 28.93], [2.23, 3.68, 29.73], [2.08, 3.75, 32.16], [-2.11, 3.68, 53.58], [-0.18, 2.58, 51.36], [4.37, 2.43, 51.54], [-0.07, 4.99, 49.92], [2.08, 1.27, 50.16], [2.14, 3.72, 48.69], [6.34, 3.78, 48.61], [-2.22, 6.24, 46.38], [-0.07, 2.51, 46.38], [-0.07, 4.99, 44.1], [2.08, 1.27, 44.1], [6.39, 3.75, 42.7], [2.08, 3.75, 42.7], [-0.07, 2.51, 41.29], [-2.22, 6.24, 41.29], [2.08, 1.27, 39.02], [-0.07, 4.99, 39.02], [6.4, 3.8, 36.74], [2.07, 3.76, 36.78], [-2.23, 6.24, 35.23], [-0.08, 2.5, 35.37], [6.35, 1.29, 34.04], [2.13, 1.38, 33.92], [6.4, 3.71, 31.78], [0.04, 7.41, 53.58], [1.97, 6.3, 51.36], [-2.09, 6.16, 51.54], [6.39, 1.27, 49.92], [4.23, 5.0, 50.16], [4.29, 7.45, 48.69], [4.18, 0.05, 48.61], [4.24, 2.51, 46.38], [2.08, 6.24, 46.38], [6.39, 1.27, 44.1], [4.24, 4.99, 44.1], [4.24, 0.02, 42.7], [8.54, 0.02, 42.7], [2.08, 6.24, 41.29], [4.24, 2.51, 41.29], [4.24, 4.99, 39.02], [6.39, 1.27, 39.02], [-0.1, 7.44, 36.74], [4.26, 7.46, 36.72], [4.24, 2.5, 35.44], [2.09, 6.25, 35.37], [0.0, 4.95, 33.86], [4.16, 4.9, 33.92], [4.28, 0.04, 31.78]], "largest_force_eV_per_A": 0.01}, "notes_on_the_results": {"warnings": ["The slab of InAs carries a field, by which its levels are put 0.39 eV lower at the interface than in its middle. The values are less sure for that.", "InAs's bare levels, and so the dipole, are those of its partly filled plane, and may be far from a real surface's. So may the line-up, where the crystals hardly bond.", "r²SCAN all but closes InAs's gap, so its edges are less sure.", "Ca₂PI's bare levels, and so the dipole, are those of its partly filled plane, and may be far from a real surface's. So may the line-up, where the crystals hardly bond.", "In r²SCAN's narrower gaps the two crystals' bands overlap, so charge that passes between them may make the offsets too small.", "Alone, the slab of InAs has rearranged, moving an atom of As by 2.6 Å. Its bare levels are that slab's, and the work is measured against it."]}, "run_times": ["structure search with the learned potential PET-MAD and D3 (104 atoms): 239 s on 16 vCPUs (AMD EPYC).", "r²SCAN+rVV10 potentials and edges of a bulk crystal in our DFT code, 2 runs (2 to 4 atoms): 4 to 6 s each on 16 vCPUs (AMD EPYC).", "HSE06 band edges of a bulk crystal in our DFT code, 2 runs (2 to 4 atoms): 6 to 7 s each on 16 vCPUs (AMD EPYC).", "r²SCAN+rVV10 relaxation of a slab in our DFT code, 5 runs (48 to 104 atoms): 47 to 459 s each on 16 vCPUs (AMD EPYC, Intel Xeon).", "r²SCAN+rVV10 single point of a slab in our DFT code, 5 runs (48 to 104 atoms): 52 to 331 s each on 16 vCPUs (AMD EPYC, Intel Xeon)."]}